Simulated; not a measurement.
{"property": "local vibrational modes of a defect", "host": "monoclinic HfO₂", "formula": "HfO2", "defect": "N on a site of O paired with Ti on a site of Hf", "symbol": "N_O–Ti_Hf", "charge": "+3", "space_group_of_the_host": "P2_1/c", "series": ["Local modes of N on a site of O paired with another defect, in monoclinic HfO₂", "Local modes of N_O–Ti_Hf in monoclinic HfO₂, by charge", "Local modes of N_O–Ti_Hf(+3) across hosts"], "method": "Every value is calculated by DFT, and not measured, in the plane-wave PAW program VASP 6.6.1, and is in the meta-GGA r²SCAN unless it's under another method's name. The cell has 96 sites, on the lattice of r²SCAN in our DFT code, with one mean-value k-point, a cutoff of 500 eV and the PAW files Hf_sv_GW, N_GW_new, O_GW_new and Ti_sv_GW. Its charge has a uniform background, and its forces no correction for that. Each run began with a rough one in PBEsol, from neutral atoms, whose mismatch in charge can set off a BRMIX warning there. The form and spin that it starts from were the lowest at this charge in HSE06, in a search of many sites, shapes and spins in our DFT code, on an earlier build, in which this charge is stable for some Fermi levels. That leaves out states whose carrier spreads into the host's bands. Such a search misses a lower form in about 4% of cases. r²SCAN relaxed that start, and moved the light atom (N#1) by ±0.02 Å along three axes. The other force constants began as the perfect supercell's in r²SCAN, with guessed springs for new bonds. Those that a local mode needs were then calculated, by further moves along it, until at least 95% of it lay along calculated moves. That analysis is by our own code. To compare methods, the screened hybrid HSE06 and the GGAs PBEsol and RPBE were each set to relax the defect in that cell, and to move it there along the highest of those modes, up to three (only the highest of a degenerate set), allowing for a small change in their shape. All keep that one lattice. Each method's own would change its values. There is no dispersion term, spin–orbit coupling, temperature or zero-point expansion of the lattice.", "lab_check": "For modes of heavier atoms, r²SCAN passed a check against 45 measured lines in semiconductors, with none in an oxide. It found no mode for one. Its harmonic values of the rest were 2.0% off on average and 9% at worst, and its changes between defects in one host were 8% off, with the right sign in 269 of the 270 that were over 3%. HSE06 was about 2% off, and PBEsol and RPBE 3 to 4% too low. Over both H and heavier atoms, 45 isotope shifts were 4.6% off. Most of the measured lines were read in abstracts, reviews and tables, and no mode in a gap of the host's bands was among them.", "known_error": "In 95 defects in oxides, nitrides and other crystals with wide gaps, a cell of about twice this size changed local modes by 0.5% on average and 2.6% at most, but for one that relaxed otherwise. A 2×2×2 k-mesh changed those of about 120 defects by 0.2% on average and 3% at most. Harder PAW files at 950 eV changed 115 defects' modes by 0.5% on average and 7% at most. Moving every atom changed three defects' by at most 0.2%. A mode near a band's edge can count as local in one cell and not in another, and one can be missed if it's weakly localised, above all in a gap, or if it lies mostly on a displaced neighbour. Under 1,000 cm⁻¹ HSE06's values, which come from its forces, are now and then rough. ", "definitions": "A local mode here lies outside the perfect crystal's phonon bands (over 1% above their top, or in a gap and 2.5% clear of them), and has at least 30% of its kinetic energy on the light atoms and their neighbours. The defect's other atoms may have modes of their own, which are given apart, and only where they were calculated and lie over 2% above the bands. The point group is that of the atoms within about 3 Å of the defect, to 0.05 Å. Modes that it makes degenerate are given as one, at their mean, since the cell's shape and its k-points can split them, and can lower the point group too. Wavenumbers are harmonic unless they're called anharmonic, and are for each element's commonest isotope. Whether a mode shows in infrared absorption or Raman scattering isn't calculated. A light atom's force constants and own wavenumbers are with every other atom held, along its three principal axes, and aren't lines of a spectrum. Its quartiles are those of the wavenumbers among which its kinetic energy along that axis is shared once all atoms move. Inside the host's bands these are rough, since they rest mostly on the perfect crystal's force constants, and are no sharp lines. A small v is a vacancy.", "notes": ["In the search r²SCAN preferred a somewhat different structure, so in r²SCAN this one may be metastable."], "structure_in_r²SCAN": {"shape": "One N lies between the sites, with 2 O at 1.44 to 1.45 Å, 1 Ti at 1.99 Å and 2 Hf at 2.48 to 2.80 Å. One Ti lies 0.42 Å from a 7-fold site of Hf, with 6 O at 1.91 to 2.52 Å and 1 N at 1.99 Å. A 3-fold site of O is empty, 1.05 Å from the N and 2.37 Å from the Ti. Those two atoms are 1.99 Å apart. Of the host's other atoms, these have drawn apart: Hf–O from 2.04 to 2.74 Å.", "point_group": "C1", "atoms_Å": {"N#1": "0.000 0.000 0.000", "O#2": "-0.184 -0.094 1.425", "O#3": "0.310 1.414 -0.109", "Ti#4": "-1.628 1.110 -0.255", "Hf#5": "1.786 -1.633 -0.533", "Hf#6": "1.325 1.357 2.063"}, "largest_force_left_eV/Å": 0.009}, "electrons_in_r²SCAN": {"net_spin_μB": 0, "least_gap_within_one_spin_at_the_k_point_eV": 3.25, "energies_of_other_net_spins_above_it_unrelaxed_eV": {"2 μB": 3.25}}, "top_of_the_host's_phonon_bands_in_r²SCAN": "820 cm⁻¹, from the force constants of a perfect cell of 144 sites. Those lack the long-range field of the longest longitudinal optical waves, which may lie higher, or in a gap. Without that field a gap among the optical bands can also close, and a mode in it then isn't listed.", "local_modes": [{"r²SCAN_wavenumber_cm⁻¹": 922, "degeneracy": 1, "lies": "12% above the host's phonon bands", "shares_of_its_kinetic_energy": {"N#1": 0.57, "O#2": 0.24, "O#3": 0.17}, "moves_for_a_longest_of_1": {"N#1": "-0.05 -0.68 -0.74", "O#2": "0.00 0.04 0.60", "O#3": "0.17 0.48 0.06"}, "changes_of_bonds_with_those_moves": {"N#1–O#2": 1.27, "N#1–O#3": 1.11, "N#1–Ti#4": 0.27, "N#1–Hf#5": -0.57, "N#1–Hf#6": 0.9}, "isotopes_in_r²SCAN": [{"change": "¹⁵N in place of ¹⁴N at N#1", "wavenumber_cm⁻¹": 904, "shift_cm⁻¹": -17.3}], "by_method_cm⁻¹": {"r²SCAN": 922, "HSE06": 988, "PBEsol": 924, "RPBE": 900}, "methods'_range_as_%_of_their_mean": 9.5}], "light_atoms_in_r²SCAN": [{"atom": "N#1", "neighbours_Å": {"O#2": 1.44, "O#3": 1.452, "Ti#4": 1.987, "Hf#5": 2.478, "Hf#6": 2.803}, "principal_axes": [{"axis": "-0.03 0.74 0.67", "force_constant_eV/Å²": 29.3, "own_wavenumber_cm⁻¹": 755, "quartiles_cm⁻¹": [440, 920, 920]}, {"axis": "0.76 -0.42 0.50", "force_constant_eV/Å²": 23.7, "own_wavenumber_cm⁻¹": 678, "quartiles_cm⁻¹": [630, 740, 780]}, {"axis": "0.65 0.53 -0.55", "force_constant_eV/Å²": 15.5, "own_wavenumber_cm⁻¹": 549, "quartiles_cm⁻¹": [230, 600, 710]}]}], "bonds_by_method_Å": {"mean from N#1 to O#2 and O#3": {"r²SCAN": 1.446, "HSE06": 1.421, "PBEsol": 1.438, "RPBE": 1.456}}, "host_crystal": {"primitive_cell_Å": ["5.1136 0.0000 -0.0068", "0.0000 5.1816 0.0000", "-0.8647 0.0000 5.2237"], "supercell_matrices": {"96 sites": [[0, 0, -2], [2, 0, 1], [-1, -2, 0]]}}, "run_times": ["r²SCAN relaxation, force constants and local modes, in VASP, in the small cell (96 atoms): 3,623 s on 16 vCPUs (Intel Xeon).", "HSE06 relaxation and displacements, in VASP, in the small cell (96 atoms): 5,570 s on 32 vCPUs (AMD EPYC).", "PBEsol relaxation and displacements, in VASP, in the small cell (96 atoms): 783 s on 16 vCPUs (Intel Xeon).", "RPBE relaxation and displacements, in VASP, in the small cell (96 atoms): 1,141 s on 16 vCPUs (AMD EPYC).", "r²SCAN single point at another spin, in VASP, in the small cell (96 atoms): 171 s on 32 vCPUs (AMD EPYC)."]}